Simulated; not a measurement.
{"title": "P (adatom) + As (top layer) → P (top layer) + As (adatom), on InAs(110)", "sort": "incorporation of an adatom", "process": "epitaxy on InAs from the vapour, or its doping, pretreatment or contamination", "equation": "P (adatom) + As (top layer) → P (top layer) + As (adatom)", "surface": "InAs(110): unreconstructed, and the face of cleavage rather than the usual one of growth. It is clean.", "series": [{"series": "incorporation of an adatom, as the crystal changes (dopant: P; its sublattice: anion sites; face: (110); cover: none)", "what_changes": "the crystal", "here": "InAs"}, {"series": "incorporation of an adatom, as the dopant changes (its sublattice: anion sites; crystal: InAs; face: (110); cover: none)", "what_changes": "the dopant", "here": "P"}], "method": {"slab": "The slab has 5 atomic layers, and was built at the bulk's r²SCAN+rVV10 lattice constants. Its lowest layer is held, as is the underside's ending of H. The top's reconstruction and cover were chosen, and weren't tested against others. For this record DFT relaxed all but the 24 held atoms of the slab's 73 (In₃₀As₃₀PH₁₂), in a periodic cell of 12.90 by 12.17 Å at 90° (1.57 nm²) that is 25 Å high.", "dft": "Plane-wave PAW DFT in our DFT code, with a cutoff of 510 eV (around which the plane waves fade out), a 2×2 mesh of k-points shifted from Γ by 0.5 and 0.5 of a step, Gaussian smearing of 0.02 eV and a dipole correction. Structures were converged on r²SCAN+rVV10's own forces, to 0.03 eV/Å unless a doubt says otherwise, by our optimiser, in which a learned potential only chooses the next point. Each energy is then a single point with a search for lower electronic states, magnetic ones included. The values in HSE06-D3(BJ), rev-vdW-DF2 and RPBE are such single points on r²SCAN+rVV10's structures, and not those methods' own minima or saddles. RPBE has no dispersion term, so can put a state that dispersion binds, as it does a large adsorbed molecule, far too high.", "search": "Where a state's sites or forms were searched, that was done with the potential PET-MAD (PET-MAD-S 1.6, learned from r²SCAN without spin), with D3(BJ) added. DFT relaxed the lowest few, and its lowest is given, passing over any that were seen to have split or swapped atoms. A lower form may exist."}, "known_errors": ["This sort of energy hasn't been checked against measurements.", "On our structures, mostly of non-metals, VASP's single points repeated 133 of r²SCAN+rVV10's barriers to 0.008 eV on average (1% of their mean size), and 159 reaction energies to 0.012 eV (1%). A finer k-mesh moved such values by under 0.01 eV on average (under 1%), and by 0.17 eV at most.", "Energies are electronic ones, extrapolated to no smearing, with no zero-point, thermal or entropy terms and no spin–orbit coupling. They hold for this slab and coverage, and the slab's size wasn't varied for this case."], "values": [{"quantity": "incorporation energy", "definition": "The change in energy as an adatom of P and one As atom of the top layer swap roles, which is negative where that is favoured. Each adatom is in the lowest place that was found near the site, other than those in which it enters the lattice, which can be lower. The displaced atom is kept out of the dopant's own bonds, where it can lie lower. No path between the two was calculated.", "eV": {"r²SCAN+rVV10": -0.03, "HSE06-D3(BJ)": -0.04, "rev-vdW-DF2": -0.02, "RPBE": -0.04}, "agreement": "The slab's 3 methods with dispersion agree on the sign, and span 0.02 eV."}], "states": {"about": "All of these are r²SCAN+rVV10's, unless a key names another method. An atom's number is its place in the cell, and a bonded neighbour is any atom within about 1.3 times the sum of the covalent radii, which at a saddle can be a mere contact. Atoms' moments are Hirshfeld's. A slab's gap and edges are those of the whole thin slab at its k-points, surface states and underside included, so they aren't the material's own. Those points omit Γ, so they can overstate even the slab's gap, and serve only to compare states. The dipole is the whole cell's, and is positive where its positive end is on top.", "each": [{"state": "P as an adatom", "formula": "In₃₀As₃₀PH₁₂", "forms_relaxed_by_dft": 5, "bonded_neighbours_Å": {"P73": "As4 2.30, In8 2.50, In7 2.88", "As4": "P73 2.30, In7 2.66, In16 2.66"}, "bader_charges_e": {"P73": -0.46, "As4": -0.4}, "moments_muB": {"cell": 1.0, "P73": 0.53, "As4": 0.2}, "gap_eV": {"r²SCAN+rVV10": 0.93, "HSE06-D3(BJ)": 1.35}, "band_edges_from_the_vacuum_eV": {"r²SCAN+rVV10": {"highest_filled": -5.3, "lowest_empty": -4.37}, "HSE06-D3(BJ)": {"highest_filled": -5.48, "lowest_empty": -4.12}}, "dipole_e_Å": 0.04, "positions_Å": "As4 1.68 3.86 16.32; In7 -0.21 5.61 15.68; In8 4.36 5.88 15.81; In16 2.24 2.98 13.88; P73 2.24 5.93 17.15"}, {"state": "P in the top layer, and the As atom that it displaced as an adatom nearby", "formula": "In₃₀As₃₀PH₁₂", "forms_relaxed_by_dft": 8, "bonded_neighbours_Å": {"As73": "As6 2.43, In9 2.57, In7 3.28", "P4": "In7 2.49, In8 2.50, In16 2.57"}, "bader_charges_e": {"As73": -0.26, "P4": -0.81}, "moments_muB": {"cell": 1.0, "As73": 0.66, "As6": 0.11}, "gap_eV": {"r²SCAN+rVV10": 1.1, "HSE06-D3(BJ)": 1.52}, "band_edges_from_the_vacuum_eV": {"r²SCAN+rVV10": {"highest_filled": -5.31, "lowest_empty": -4.21}, "HSE06-D3(BJ)": {"highest_filled": -5.49, "lowest_empty": -3.97}}, "dipole_e_Å": 0.05, "positions_Å": "P4 2.35 4.24 16.19; As6 -1.71 4.02 16.37; In7 0.30 5.50 15.56; In8 4.40 5.52 15.52; In9 -4.50 5.90 15.85; In16 2.18 2.93 13.98; As73 -2.40 6.14 17.32"}]}, "run_times": ["relaxations with the learned potential PET-MAD and D3(BJ), 2 runs (73 atoms): 82 to 138 s each on 8 vCPUs (AMD EPYC).", "r²SCAN+rVV10 relaxation in our DFT code, with the learned potential PET-MAD choosing the steps, 13 runs (73 atoms): 274 to 1,897 s each on 16 vCPUs (AMD EPYC, Intel Xeon).", "r²SCAN+rVV10 single point in our DFT code, with a search for lower electronic states, 13 runs (73 atoms): 138 to 280 s each on 16 vCPUs (AMD EPYC, AMD EPYC 9755, Intel Xeon, Intel Xeon 6975P-C).", "rev-vdW-DF2 single point in our DFT code, with a search for lower electronic states, 2 runs (73 atoms): 114 to 494 s each on 16 vCPUs (AMD EPYC, Intel Xeon).", "RPBE single point in our DFT code, with a search for lower electronic states, 2 runs (73 atoms): 103 to 130 s each on 16 vCPUs (AMD EPYC, Intel Xeon).", "HSE06-D3(BJ) single point in our DFT code, with a search for lower electronic states (73 atoms): 341 s on 32 vCPUs (AMD EPYC).", "HSE06-D3(BJ) single point in our DFT code, with a search for lower electronic states (73 atoms): 24 s on one H100."]}